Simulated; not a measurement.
{"film": "amorphous In–Ga–Zn oxide (In:Ga:Zn = 2:1:1)", "defect": "one added O", "series": "Added O atoms in amorphous In–Ga–Zn oxide (In:Ga:Zn = 2:1:1), from site to site", "method": "Plane-wave PAW DFT in our DFT code, at the one k-point (¼, ¼, ¼) and at the film's own fixed lattice. r²SCAN found the structures, with the middle of a smooth cutoff at 330 eV in the searches and then at 540 eV. HSE06, DD-PBE0 and HISS are single points at those structures, at 510 eV. DD-PBE0 has 1/ε∞ = 0.267 of exact exchange, by the film's calculated ε∞, and HISS is a double range-separated hybrid. An even number of electrons was relaxed without spin, and then tested for a lower magnetic state in r²SCAN, but in the hybrids only at a peroxide's saddles with a narrow gap. \"HSE06, relaxed\" is no single point, but has each structure converged again in HSE06. At each charge DFT relaxed starting structures about the site. Where a first round of those gave a form of the wanted sort, with an even number of electrons, a learned potential proposed more. The lowest form of that sort was taken, which needn't be the lowest in the cell. Where hops were searched, it then settled, step by step, into any lower minimum that it reaches with its charge kept, either over less than 0.2 eV or, if that minimum is no hop away, by a way no higher than its lowest hop. The film wasn't annealed about it. At −2 the added O is an oxide ion like the rest, and is taken to be the one that is left over when all O are matched to the perfect film's sites by the least movement. At 0 two O are bonded, as a peroxide. The first starts lay within about 3.5 Å of the chosen O, and were followed wherever they relaxed to. The charge −1, which has one hole within 4.2 Å of the added O, was searched from their forms. A single hole counts as trapped if two atoms have at least 0.45 of its spin in r²SCAN, by Hirshfeld's moments. r²SCAN tends to spread a hole, and to distort the film too little about it. It may find none where a hybrid would, and the hybrids' single points may bind one too weakly. That, or a missed form, would make the correlation energy U too low. So a hole was also relaxed in HSE06 directly, with the metals pushed back from one O near the defect, and the spin set there. It began from r²SCAN's lowest minimum, or from the form with no hole, and r²SCAN's starts may include its result. In \"HSE06, relaxed\", levels and comparisons between sites take the lower of the two forms, unless that hole went over 4.2 Å away. Where it's over 0.1 eV the lower, those comparisons leave out the other methods' values that involve this charge, as a film's means always do. They leave out those values in every method where HSE06's hole didn't stay at the defect, and r²SCAN's lies over 0.2 eV above one that spread or went elsewhere. A hop moves the defect by over 1.5 Å, or changes which anions are bonded to each other. It keeps its charge all the way, and in r²SCAN has a barrier back of at least 0.15 eV. Ways on which the charge leaves for a band weren't aimed at, and don't count. An oxide ion often moves by pushing on the next, so any O within 3 Å of it may make that move. But where the spare's own place moves no more than 1.5 Å, it's called a rearrangement, and isn't ranked among the ion's hops. A peroxide's paths were searched without spin, so a lower one on which its two holes part would be missed. A hop's barrier is r²SCAN's highest saddle over the start, with no zero-point energy or correction for images. Where it has several, those within 0.1 eV of that one were tested too, and some lower ones, as where its prefactor is large. So was every saddle at which a peroxide's bond is over 1.6 Å long, or shared with a third O, as the hybrids raise those. Its rate adds the waiting time over any of them that lengthens the wait by a quarter or more in some method. An untested one may still be the slowest. A rate is along that one way, and counts no time in any minimum but the start. A hop's end may fall further. A single hop may be undone, so these aren't the activation energies of diffusion. Climbing-image nudged elastic bands (NEBs) ran towards the likeliest neighbouring minima. A saddle was sought at each hump, and any that converged was relaxed down both sides, until saddles, or NEBs with no hump, joined the two ends, or a few rounds had run. The lowest hops found are given, with each sort of end in turn. Rates are from harmonic transition-state theory with quantum modes and no thermal expansion, times Skodje and Truhlar's tunnelling factor for a parabolic barrier. A prefactor is one saddle's rate divided by exp(−barrier/kT), so it includes the zero-point energy, which the barrier leaves out. Every method's rate has r²SCAN's prefactor, in which any other mode within 15 cm⁻¹ of zero counts as 15. The modes are the whole cell's, at the lower cutoff. Structures and charges are r²SCAN's. A way that was still unjoined after a few rounds of NEBs was dropped, unless those put it under every joined hop, in which case more were run. In, Ga and Zn count as bonded to O, F or N within 2.65, 2.35 and 2.5 Å, and to Cl within 0.35 more. Two anions are bonded within 2.1 Å, or 2.3 with Cl. A metal's count of O leaves out an added O₂. Its bond to O is broken or made if it passes that length by 0.15 Å on both sides.", "film's_making": "The film is modelled by 8 cubic, periodic and stoichiometric cells of 171 atoms, with no surface and no hydrogen of their own. A learned potential cooled each from a melt, at 10 K/ps from 1,900 to 700 K, at no pressure. r²SCAN relaxed the cells to zero pressure, though a cube keeps a shear stress of about 1 GPa, and aged them: it put a vacancy (neutral, and +2) or a proton at each O, or a hydride beside each metal atom, relaxed, undid that and relaxed again, and kept any form that was over 0.04 eV lower with no O–O or metal–metal bond. A wider search can still find lower ones. A sputtered or ALD film isn't made so, and its structure may differ.", "known_errors": "At 14 sites of seven such defects in two compositions, r²SCAN's search was repeated with about twice the starts and paths. Two, of F and Cl in an O's place, found lower starts and hadn't ended. Of the others' 14 lowest barriers, eight stayed within 0.05 eV, and six fell, by 3 to 23%, so a lower hop is often missed. Converged again in cells four times as large, in r²SCAN at the lower cutoff, 13 barriers moved by 0.06 eV (root mean square; 4% of their mean), and one of them by about 20%. Another, which moves 26 atoms, didn't converge there. At the same structures, 94 r²SCAN barriers, none of them O₂'s, differed in VASP by 0.05 eV (root mean square; 4% of their mean), and the oxide ion's by 9%. Against the RPA at the same structures, 131 barriers of F, Cl, N₂ and the oxide ion differed by 8% in r²SCAN, 4% in HSE06, 5% in DD-PBE0 and 14% in HISS (root mean squares, over their mean of 1.3 eV). But 31 of a peroxide were on average 5% under the RPA's in r²SCAN, and 28% over it in HSE06, 33% in DD-PBE0 and 55% in HISS. These defects' prefactors weren't tested, and nor was the harmonic approximation.", "lab_check": "We know of no measured barrier or rate that is surely this defect's, so these values are unchecked.", "cell": {"atoms": "In36 Ga18 Zn18 O99", "side_Å": 13.11, "film's_density_g/cm³": 6.1}, "site": "cell 7, site 90, an O that was chosen at random, apart from its cell's others", "charges": [{"charge": "−2", "start": {"it_is": "an oxide ion", "its_anions": [{"atom": "O", "its_metals_(and_how_many_O_each_has)": "In at 2.09 Å (5 O), In at 2.10 Å (5 O), In at 2.23 Å (5 O), Zn at 2.32 Å (5 O)", "Bader_charge_e": -1.29}]}, "other_charges'_lowest_forms,_with_electrons_at_the_conduction_edge": {"0": {"away_Å": 2.7, "over_this_start,_with_that_move_but_no_barrier_eV": {"r²SCAN": 2.22, "HSE06": 2.55, "DD-PBE0": 3.3, "HISS": 3.44}}, "−1": {"away_Å": 0.4, "over_this_start,_with_that_move_but_no_barrier_eV": {"r²SCAN": 1.31, "HSE06": 1.55, "DD-PBE0": 1.9, "HISS": 1.75}}}, "search": "43 relaxations at neighbouring places, 40 NEBs and 31 saddles, some of which may be the same", "hops": [{"hop": "the spare oxide ion moves on", "the_spare's_place_moves,_whichever_O_takes_it,_by_Å": 4.72, "saddles_on_the_way": 2, "film's_change": {"furthest_move": "O by 2.36 Å", "move_over_0.5_Å": "10 O, 2 Zn, 4 In and 2 Ga", "bonds_broken": "8 In–O, 3 Ga–O and 3 Zn–O", "bonds_made": "7 In–O, 1 Ga–O and 3 Zn–O"}, "saddle": {"its_unstable_mode_moves_most": "O", "moving_O's_metals": "Zn at 1.98 Å (4 O), In at 2.05 Å (5 O), In at 2.17 Å (5 O)", "atoms_within_3.5_Å_of_the_moving_O_xyz": "O 0.00 0.00 0.00; Zn 1.87 -0.29 -0.60; In -1.43 -1.17 0.89; In -0.84 2.00 -0.07; O 1.22 2.34 0.37; O -2.10 1.02 1.31; O 1.27 -0.97 -2.26; In 1.74 1.01 2.00; In -0.71 -1.46 -2.43; O -1.21 -2.58 -0.74; O 2.96 -0.49 0.93", "imaginary_wavenumber_cm⁻¹": 110}, "end": {"it_is": "an oxide ion", "its_anions": [{"atom": "O", "its_metals_(and_how_many_O_each_has)": "In at 2.05 Å (5 O), In at 2.12 Å (6 O), In at 2.13 Å (6 O), Zn at 2.18 Å (5 O)", "Bader_charge_e": -1.28}]}, "end_over_the_start_eV": {"r²SCAN": 0.71, "HSE06": 0.58, "DD-PBE0": 0.56, "HISS": 0.47}, "barrier_eV": {"r²SCAN": 0.92, "HSE06": 0.82, "DD-PBE0": 0.81, "HISS": 0.77}, "barrier's_range_across_methods": {"eV": 0.15, "percent_of_their_mean": 18}, "zero-point_change_eV": 0.0, "rates": {"100 °C": {"prefactor_THz": 120.0, "log10_of_the_rate_per_second": {"r²SCAN": 1.6, "HSE06": 3.0, "DD-PBE0": 3.1, "HISS": 3.7}, "range_in_decades": 2.1}, "250 °C": {"prefactor_THz": 150.0, "log10_of_the_rate_per_second": {"r²SCAN": 5.3, "HSE06": 6.3, "DD-PBE0": 6.4, "HISS": 6.7}, "range_in_decades": 1.5}, "400 °C": {"prefactor_THz": 160.0, "log10_of_the_rate_per_second": {"r²SCAN": 7.3, "HSE06": 8.1, "DD-PBE0": 8.1, "HISS": 8.4}, "range_in_decades": 1.1}}, "notes": ["At the end, relaxing in HSE06 led to another structure, with a move of 0.6 Å, so that has no value.", "Much of the cell rearranges on the way, so its barrier and prefactor may depend strongly on the cell's size."]}, {"hop": "the spare oxide ion moves on", "the_spare's_place_moves,_whichever_O_takes_it,_by_Å": 2.85, "saddles_on_the_way": 3, "film's_change": {"furthest_move": "O by 2.85 Å", "move_over_0.5_Å": "5 O, 2 In and 1 Zn", "bonds_broken": "4 In–O, 1 Ga–O and 1 Zn–O", "bonds_made": "5 In–O and 1 Zn–O"}, "saddle": {"its_unstable_mode_moves_most": "In", "moving_O's_metals": "Zn at 1.95 Å (5 O), In at 2.11 Å (6 O), In at 2.15 Å (5 O)", "atoms_within_3.5_Å_of_the_moving_O_xyz": "O 0.00 0.00 0.00; Zn 1.17 1.54 -0.22; In -1.49 -0.22 1.47; In -1.36 0.22 -1.65; O -0.43 2.14 -1.48; O -2.46 -1.03 -0.29; O 2.17 1.58 1.45; O 2.01 -1.91 1.50; O -0.77 1.48 2.68; In 3.04 -1.06 -0.10; O -0.95 -2.65 1.64; O -0.03 -3.15 -1.32; O 3.12 0.71 -1.30; O 2.19 -1.53 -2.20", "imaginary_wavenumber_cm⁻¹": 45}, "end": {"it_is": "an oxide ion", "its_anions": [{"atom": "O", "its_metals_(and_how_many_O_each_has)": "Zn at 1.96 Å (5 O), In at 2.11 Å (6 O), In at 2.34 Å (5 O), In at 2.34 Å (6 O)", "Bader_charge_e": -1.27}]}, "end_over_the_start_eV": {"r²SCAN": 0.78, "HSE06": 0.81, "DD-PBE0": 0.83, "HISS": 0.9}, "barrier_eV": {"r²SCAN": 1.58, "HSE06": 1.62, "DD-PBE0": 1.64, "HISS": 1.78}, "barrier's_range_across_methods": {"eV": 0.2, "percent_of_their_mean": 12}, "zero-point_change_eV": -0.04, "rates": {"100 °C": {"prefactor_THz": 66.0, "log10_of_the_rate_per_second": {"r²SCAN": -7.5, "HSE06": -8.0, "DD-PBE0": -8.3, "HISS": -10.2}, "range_in_decades": 2.7}, "250 °C": {"prefactor_THz": 59.0, "log10_of_the_rate_per_second": {"r²SCAN": -1.4, "HSE06": -1.8, "DD-PBE0": -2.0, "HISS": -3.3}, "range_in_decades": 1.9}, "400 °C": {"prefactor_THz": 56.0, "log10_of_the_rate_per_second": {"r²SCAN": 2.0, "HSE06": 1.6, "DD-PBE0": 1.5, "HISS": 0.5}, "range_in_decades": 1.5}}}], "barriers_of_the_other_hops_that_were_found,_in_r²SCAN_at_the_lower_cutoff_eV": [1.63, 1.69, 1.75, 2.18], "notes": ["While its hops were searched, it settled 0.07 eV under the first search's lowest form, in r²SCAN, and they start from there.", "At the start, relaxing in HSE06 led to another structure, with a move of 0.5 Å, so that has no value."]}, {"charge": "0", "start": {"it_is": "a peroxide ion", "bonds": ["O–O at 1.541 Å"], "its_anions": [{"atom": "O", "its_metals_(and_how_many_O_each_has)": "In at 2.25 Å (5 O), In at 2.27 Å (6 O), In at 2.28 Å (6 O)", "Bader_charge_e": -0.76}, {"atom": "O", "its_metals_(and_how_many_O_each_has)": "In at 2.15 Å (5 O), In at 2.59 Å (6 O)", "Bader_charge_e": -0.71}]}, "other_charges'_lowest_forms,_with_electrons_at_the_conduction_edge": {"−1": {"away_Å": 2.4, "over_this_start,_with_that_move_but_no_barrier_eV": {"r²SCAN": -0.92, "HSE06": -1.0, "DD-PBE0": -1.4, "HISS": -1.68, "HSE06, relaxed": -1.05}}, "−2": {"away_Å": 2.7, "over_this_start,_with_that_move_but_no_barrier_eV": {"r²SCAN": -2.22, "HSE06": -2.55, "DD-PBE0": -3.3, "HISS": -3.44}}}, "search": "36 relaxations at neighbouring places, 16 NEBs and 24 saddles, some of which may be the same", "hops": [{"hop": "the O–O bond passes to another pair of O", "saddles_on_the_way": 1, "film's_change": {"furthest_move": "O by 1.42 Å", "move_over_0.5_Å": "4 O and 1 Zn", "bonds_broken": "2 In–O and 1 Zn–O", "bonds_made": "1 In–O and 2 Zn–O"}, "saddle": {"its_unstable_mode_moves_most": "O", "bonds": ["O–O at 1.802 Å"], "its_anions": [{"atom": "O", "its_metals_(and_how_many_O_each_has)": "Zn at 1.90 Å (5 O), Ga at 1.92 Å (5 O), In at 2.14 Å (6 O)", "Bader_charge_e": -0.93}, {"atom": "O", "its_metals_(and_how_many_O_each_has)": "Ga at 2.13 Å (5 O), In at 2.33 Å (6 O), In at 2.33 Å (5 O)", "Bader_charge_e": -0.7}], "moving_O's_metals": "Ga at 2.13 Å (5 O), In at 2.33 Å (6 O), In at 2.33 Å (5 O)", "atoms_within_3.5_Å_of_the_moving_O_xyz": "O 0.00 0.00 0.00; O 1.18 -1.36 0.09; Ga 1.52 -0.28 -1.47; O -1.18 1.84 -0.24; In -0.72 -2.17 -0.46; In -0.72 1.38 1.74; O 0.02 -1.04 -2.47; O 1.32 1.10 2.21; Zn 2.44 -0.88 1.43; O 1.80 1.41 -2.01; In 0.31 2.78 -1.54; O 3.16 0.58 0.25; O -2.70 -1.79 -0.50; Ga 2.50 2.07 1.09; O -0.84 -3.07 1.45", "imaginary_wavenumber_cm⁻¹": 229}, "end": {"it_is": "a peroxide ion", "bonds": ["O–O at 1.506 Å"], "its_anions": [{"atom": "O", "its_metals_(and_how_many_O_each_has)": "In at 2.18 Å (6 O), In at 2.26 Å (5 O)", "Bader_charge_e": -0.68}, {"atom": "O", "its_metals_(and_how_many_O_each_has)": "Zn at 1.94 Å (4 O), Ga at 1.94 Å (4 O), In at 2.36 Å (6 O)", "Bader_charge_e": -0.76}]}, "end_over_the_start_eV": {"r²SCAN": 0.47, "HSE06": 0.38, "DD-PBE0": 0.36, "HISS": 0.21, "HSE06, relaxed": 0.41}, "barrier_eV": {"r²SCAN": 0.81, "HSE06": 1.06, "DD-PBE0": 1.09, "HISS": 1.25, "HSE06, relaxed": 1.12}, "barrier's_range_across_methods": {"eV": 0.44, "percent_of_their_mean": 41}, "zero-point_change_eV": -0.01, "rates": {"100 °C": {"prefactor_THz": 2.6, "log10_of_the_rate_per_second": {"r²SCAN": 1.5, "HSE06": -1.9, "DD-PBE0": -2.3, "HISS": -4.4, "HSE06, relaxed": -2.7}, "range_in_decades": 5.9}, "250 °C": {"prefactor_THz": 2.5, "log10_of_the_rate_per_second": {"r²SCAN": 4.6, "HSE06": 2.1, "DD-PBE0": 1.9, "HISS": 0.4, "HSE06, relaxed": 1.6}, "range_in_decades": 4.2}, "400 °C": {"prefactor_THz": 2.4, "log10_of_the_rate_per_second": {"r²SCAN": 6.3, "HSE06": 4.4, "DD-PBE0": 4.2, "HISS": 3.1, "HSE06, relaxed": 4.0}, "range_in_decades": 3.3}}}], "barriers_of_the_other_hops_that_were_found,_in_r²SCAN_at_the_lower_cutoff_eV": [0.93, 1.13, 1.49, 1.92, 1.94, 2.19], "notes": ["r²SCAN's search also met a minimum 0.23 eV under the start, with the defect 3.2 Å away and 4 of the atoms moved by over 0.5 Å.", "In r²SCAN, HSE06, DD-PBE0, HISS and relaxed HSE06, another charge's lowest form lies under the top of every hop that was found, so it may sooner change its charge in a film that has free electrons. Doing so in place may take more."]}], "note_on_the_runs": "A run of rough relaxations has up to four, with the time of all and the steps of the longest.", "run_times": ["rough r²SCAN relaxations of a search, in our DFT code, 21 runs (172 atoms): 387 to 2,620 s each on 4 vCPUs (AMD EPYC, Intel Xeon).", "rough r²SCAN bands, with their saddles and descents, in our DFT code, 56 runs (172 atoms): 281 to 15,522 s each on 4 vCPUs (AMD EPYC, Intel Xeon).", "r²SCAN saddle search and single point, in our DFT code, 3 runs (172 atoms): 259 to 685 s each on 8 vCPUs (AMD EPYC, Intel Xeon).", "single points in HSE06, DD-PBE0, HISS, with the search for lower states, in our DFT code, 6 runs (172 atoms): 45 to 52 s each on one H100.", "HSE06 saddle search and single point, in our DFT code, 3 runs (172 atoms): 38 to 44 s each on one H100.", "r²SCAN relaxation and single point, in our DFT code, 3 runs (172 atoms): 213 to 257 s each on 8 vCPUs (AMD EPYC).", "HSE06 relaxation and single point, in our DFT code, 3 runs (172 atoms): 26 to 29 s each on one H100.", "the whole cell's rough r²SCAN force constants, by finite differences, in our DFT code, 5 runs (172 atoms): 197 to 209 s each on one H100."]}